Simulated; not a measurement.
{"material": "P6₃/mmc BN(0001) on C2/m Ga₂O₃(100)", "family": "junctions of semiconductors and insulators", "design": {"substrate": "Ga2O3", "film": "BN", "fit": 1}, "method": "One abrupt interface between two stoichiometric slabs in vacuum, at 0 K, with the film strained to the substrate. Indices are on the axes of each space group's standard setting. Each crystal was relaxed beforehand in r²SCAN+rVV10 in VASP. The learned potential PET-MAD ranked its faces and endings, and with D3 chose the arrangement, and but for magnetic metals and some other magnets set the film's thinning and inner displacements and each slab's far face, which DFT holds as they are. r²SCAN+rVV10 in our DFT code (PAW, 480 eV, dipole correction) relaxed up to 6 Å on each side of the interface, and the same atoms of each slab alone, for up to three pairs of endings. The values are those of the pair with the highest work of separation less the cost of its two cuts, which is the potential's less what the bare slabs gain in DFT. Band edges are those of the unstrained bulk crystals in HSE06, plus any spin–orbit shift from r²SCAN in VASP, lined up by the atoms' potentials in each slab's middle, and followed to the interface along any field there.", "check_against_measurements": {"summary": "The valence offsets were compared with published measurements on 103 pairs, whatever face was measured, and the conduction offsets on 40, many of them derived from measured gaps. They were 0.91 and 0.93 eV off (root mean square). Half of the valence offsets were within 0.38 eV, but 19 missed by over 1 eV, and the worst by 3.9 eV. Sorted afterwards, those with a face that is said to be made neutral by a partly filled plane, or with a warning of a field, did no better than predicting no change, and those with a gap of over 6 eV were about 1.2 eV off. The work and the dipole are unchecked. About a fifth of the library was added after this comparison: most of its magnets, ordered alloys and semimetals, every crystal of over 24 atoms, and those with Pr, Nd or a noble gas.", "properties": {"valence offset": {"bar": "missed, with a mean error in a change of 0.92 eV, against a bar of 0.35 and 1.76 for predicting no change", "least_change_taken_as_resolved": "0.95 eV"}, "conduction offset": {"bar": "missed, with a mean error in a change of 0.70 eV, against a bar of 0.35 and 1.42 for predicting no change", "least_change_taken_as_resolved": "0.95 eV"}}}, "known_limit": "Our DFT code often warns that a k-mesh, which is shifted off Γ, lacks the crystal's symmetry. For 107 bulk crystals with that warning, the HSE06 gaps were within 0.1 eV of VASP's. Its effect on the slabs is untested.", "warnings": ["Nothing tests how far the two crystals would react in time, or whether this interface could be grown. Other faces, endings or oxygen contents can give very different values."], "substrate": {"formula": "Ga2O3", "space_group": "C2/m", "lattice_lengths_A": [12.235, 3.04, 5.807], "face": "(100)", "cells_in_the_ending": 1, "outer_planes_before_relaxing": "GaO₂, Ga at 1.0 Å, O₂ at 2.1 Å", "on_the_relaxed_bare_face": "each element's outermost atom lies at a depth of 0.0 Å for O and 0.3 Å for Ga", "hse06_gap_eV": 4.17, "r2scan_rvv10_gap_without_spin_orbit_coupling_eV": 2.97, "spin_orbit_coupling_included": true, "bare_ionisation_energy_eV": 8.13, "bare_electron_affinity_eV": 3.97}, "film": {"formula": "BN", "space_group": "P6_3/mmc", "lattice_lengths_A": [2.502, 2.502, 6.471], "face": "(0001)", "cells_in_the_ending": 1, "outer_planes_before_relaxing": "BN, BN at 3.2 Å", "on_the_relaxed_bare_face": "each element's outermost atom lies at a depth of 0.0 Å for B and 0.0 Å for N", "note": "The lattice lengths are the unstrained crystal's, and the bare levels the strained film's.", "hse06_gap_eV": 5.52, "r2scan_rvv10_gap_without_spin_orbit_coupling_eV": 4.72, "spin_orbit_coupling_included": false, "bare_ionisation_energy_eV": 6.44, "bare_electron_affinity_eV": 0.92}, "fit": "10 cells of BN(0001) on 3 of Ga₂O₃(100), with [5-4-10] along [011], in 53.0 Å² and 240 atoms; the film is strained by +1.8% and −4.1% in the plane and −0.1% along its normal", "values": {"valence_offset_eV": 1.41, "conduction_offset_eV": 2.76, "work_of_separation_J_per_m2": 0.39, "shortest_distance_across_A": 2.99, "interface_dipole_eV": -0.28, "alignment": "staggered (type II), with the lower conduction edge in Ga₂O₃ and the higher valence edge in BN"}, "standard_errors": {}, "definitions": {"valence_offset_eV": "The film's valence edge less the substrate's.", "conduction_offset_eV": "The film's conduction edge less the substrate's.", "work_of_separation_J_per_m2": "The energy to part the interface into two relaxed slabs, with the film still strained.", "shortest_distance_across_A": "The shortest distance between an atom of the substrate and one of the film.", "interface_dipole_eV": "How far joining raises the film's levels against the substrate's, from where a common vacuum level puts them."}, "search": ["the learned potential PET-MAD, with D3's dispersion, relaxed 32 placings, and has a work of separation of 0.45 J/m² for this one", "Ga₂O₃ ends, before relaxing and in one cell of its face, in GaO₂, Ga at 1.0 Å, O₂ at 2.1 Å", "BN ends, before relaxing and in one cell of its face, in BN, BN at 3.2 Å"], "other_endings": [], "bonding": "shortest distance across 2.99 Å (B–O, the film's atom first); contacts within 1.17 times their covalent radii and 0.7 Å of both atoms' shortest: none", "structure": {"cell_A": [[3.04, 5.807, 0.0], [-6.079, 5.807, 0.0], [0.0, 0.0, 56.0]], "symbols": "O O Ga Ga O O Ga Ga O O O O Ga Ga O O Ga Ga O O O O Ga Ga O O Ga Ga O O O O Ga Ga O O Ga Ga O O O O Ga Ga O O Ga Ga O O O O Ga Ga O O Ga Ga O O O O Ga Ga O O Ga Ga O O O O Ga Ga O O Ga Ga O O O O Ga Ga O O Ga Ga O O O O Ga Ga O O Ga Ga O O O O Ga Ga O O Ga Ga O O O O Ga Ga O O Ga Ga O O B N B N B N B N B N B N B N B N B N B N B N B N B N B N B N B N B N B N B N B N B N B N B N B N B N B N B N B N B N B N B N B N B N B N B N B N B N B N B N B N B N B N B N B N B N B N B N B N B N B N B N B N B N B N B N B N B N B N B N B N", "substrate_atoms": 120, "positions_from_the_learned_potential_A": [[-1.52, 7.03, 7.34], [-4.56, 4.52, 7.35], [-3.04, 11.58, 7.61], [-1.52, 8.67, 8.21], [-3.04, 8.66, 9.28], [-3.04, 5.8, 9.5], [-4.56, 5.77, 10.52], [-3.04, 2.96, 11.22], [-1.52, 9.96, 11.36], [-1.52, 7.38, 11.43], [-3.04, 8.56, 13.25], [-0.0, 5.95, 13.34], [-1.52, 7.16, 13.42], [-3.04, 10.15, 14.22], [-1.52, 10.11, 15.26], [-1.52, 7.29, 15.35], [-3.04, 7.25, 16.39], [-4.56, 4.43, 17.19], [-3.04, 11.45, 17.27], [-3.04, 8.84, 17.36], [-1.52, 10.01, 19.19], [-1.52, 7.41, 19.28], [-3.04, 8.62, 19.36], [-4.56, 5.8, 20.17], [-3.04, 11.56, 21.2], [-3.04, 8.75, 21.29], [-1.52, 8.71, 22.33], [-0.0, 5.89, 23.13], [-1.52, 7.1, 23.21], [-4.56, 4.49, 23.3], [-3.04, 11.47, 25.13], [-3.04, 3.09, 25.21], [-1.52, 10.09, 25.31], [-3.04, 7.28, 26.03], [-1.52, 7.24, 27.05], [-4.56, 4.39, 27.28], [-3.04, 10.18, 28.32], [-1.52, 7.27, 28.93], [-3.04, 8.53, 29.21], [-3.03, 6.01, 29.23], [-4.56, 7.03, 7.34], [1.52, 4.52, 7.35], [-0.0, 5.78, 7.61], [-4.56, 8.67, 8.21], [-0.0, 2.85, 9.28], [-3.04, 11.61, 9.5], [1.52, 5.77, 10.52], [-3.04, 8.76, 11.22], [1.52, 4.15, 11.36], [-4.56, 7.38, 11.43], [0.0, 2.75, 13.25], [-3.04, 5.95, 13.34], [-4.56, 7.16, 13.42], [0.0, 4.34, 14.22], [1.52, 4.3, 15.26], [-4.56, 7.29, 15.35], [0.0, 1.44, 16.39], [1.52, 4.43, 17.19], [0.0, 5.64, 17.27], [0.0, 3.03, 17.36], [1.52, 4.21, 19.19], [-4.56, 7.41, 19.28], [0.0, 2.81, 19.36], [1.52, 5.8, 20.17], [0.0, 5.76, 21.2], [0.0, 2.94, 21.29], [-4.56, 8.71, 22.33], [-3.04, 5.89, 23.13], [-4.56, 7.1, 23.21], [1.52, 4.49, 23.3], [0.0, 5.66, 25.13], [-3.04, 8.9, 25.21], [1.52, 4.29, 25.31], [0.0, 1.47, 26.03], [-4.56, 7.24, 27.05], [1.52, 4.38, 27.28], [0.0, 4.37, 28.33], [-4.56, 7.27, 28.93], [0.0, 2.72, 29.22], [0.0, 0.2, 29.23], [1.52, 7.03, 7.34], [-1.52, 4.52, 7.35], [-3.04, 5.78, 7.61], [-1.52, 2.87, 8.21], [-0.0, 8.66, 9.28], [-0.0, 5.8, 9.5], [-1.52, 5.77, 10.52], [-0.0, 2.96, 11.22], [-1.52, 4.15, 11.36], [-1.52, 1.57, 11.43], [0.0, 8.56, 13.25], [-0.0, 0.14, 13.34], [1.52, 7.16, 13.42], [-3.04, 4.34, 14.22], [-1.52, 4.3, 15.26], [-1.52, 1.48, 15.35], [0.0, 7.25, 16.39], [-1.52, 4.43, 17.19], [-3.04, 5.64, 17.27], [-3.04, 3.03, 17.36], [-1.52, 4.21, 19.19], [-1.52, 1.6, 19.28], [0.0, 8.62, 19.36], [-1.52, 5.8, 20.17], [-3.04, 5.76, 21.2], [-3.04, 2.94, 21.29], [-1.52, 2.9, 22.33], [-0.0, 0.08, 23.13], [1.52, 7.1, 23.21], [-1.52, 4.49, 23.3], [-3.04, 5.66, 25.13], [0.0, 3.09, 25.2], [-1.52, 4.29, 25.31], [0.0, 7.28, 26.03], [1.52, 7.24, 27.05], [-1.52, 4.38, 27.28], [-3.04, 4.37, 28.32], [-1.52, 1.46, 28.93], [-0.0, 8.53, 29.21], [0.0, 6.02, 29.24], [0.57, 7.4, 48.66], [-1.07, 1.98, 48.66], [-1.0, 1.97, 45.35], [0.64, 7.39, 45.35], [0.62, 7.39, 42.03], [-1.02, 1.97, 42.03], [-1.02, 1.97, 38.79], [0.62, 7.39, 38.79], [0.6, 7.4, 35.47], [-1.04, 1.98, 35.48], [-1.0, 1.96, 32.2], [0.64, 7.38, 32.14], [1.18, 5.07, 48.66], [2.58, 5.46, 48.66], [2.65, 5.46, 45.35], [1.25, 5.07, 45.35], [1.23, 5.07, 42.03], [2.63, 5.45, 42.03], [2.63, 5.45, 38.79], [1.23, 5.07, 38.79], [1.21, 5.07, 35.48], [2.61, 5.46, 35.48], [2.65, 5.44, 32.14], [1.25, 5.06, 32.12], [-0.64, 3.33, 48.66], [0.76, 3.72, 48.66], [0.83, 3.72, 45.35], [-0.57, 3.33, 45.35], [-0.6, 3.33, 42.03], [0.8, 3.71, 42.03], [0.81, 3.71, 38.79], [-0.59, 3.33, 38.79], [-0.61, 3.33, 35.48], [0.79, 3.72, 35.48], [0.82, 3.7, 32.15], [-0.58, 3.32, 32.2], [-2.47, 10.3, 48.66], [-4.11, 4.88, 48.66], [-4.04, 4.88, 45.35], [-2.4, 10.3, 45.35], [-2.42, 10.3, 42.03], [-4.06, 4.87, 42.03], [-4.06, 4.87, 38.79], [-2.42, 10.29, 38.79], [-2.44, 10.3, 35.48], [-4.08, 4.88, 35.48], [-4.04, 4.86, 32.16], [-2.4, 10.28, 32.12], [-4.29, 8.56, 48.66], [-2.89, 8.94, 48.66], [-2.82, 8.94, 45.35], [-4.22, 8.56, 45.35], [-4.24, 8.55, 42.03], [-2.84, 8.94, 42.03], [-2.84, 8.94, 38.79], [-4.24, 8.55, 38.79], [-4.26, 8.56, 35.48], [-2.86, 8.94, 35.48], [-2.83, 8.93, 32.11], [-4.23, 8.54, 32.18], [-0.03, 1.01, 48.66], [-4.71, 7.2, 48.66], [-4.64, 7.2, 45.35], [0.03, 1.01, 45.35], [0.01, 1.0, 42.03], [-4.67, 7.2, 42.03], [-4.66, 7.2, 38.79], [0.01, 1.0, 38.79], [-0.01, 1.01, 35.48], [-4.68, 7.2, 35.49], [-4.65, 7.18, 32.23], [0.03, 0.99, 32.24], [-1.86, 7.98, 48.66], [-0.46, 8.36, 48.66], [-0.39, 8.36, 45.35], [-1.79, 7.98, 45.35], [-1.81, 7.97, 42.03], [-0.41, 8.36, 42.03], [-0.41, 8.36, 38.79], [-1.81, 7.97, 38.79], [-1.83, 7.98, 35.47], [-0.43, 8.36, 35.47], [-0.39, 8.35, 32.11], [-1.79, 7.96, 32.1], [-3.68, 6.24, 48.66], [-2.28, 6.62, 48.66], [-2.21, 6.62, 45.35], [-3.61, 6.23, 45.35], [-3.64, 6.23, 42.03], [-2.24, 6.62, 42.03], [-2.23, 6.62, 38.79], [-3.63, 6.23, 38.79], [-3.65, 6.23, 35.48], [-2.25, 6.62, 35.48], [-2.22, 6.6, 32.17], [-3.62, 6.22, 32.24], [-1.25, 5.65, 48.66], [0.15, 6.04, 48.66], [0.22, 6.04, 45.35], [-1.18, 5.65, 45.35], [-1.2, 5.65, 42.03], [0.2, 6.04, 42.03], [0.2, 6.04, 38.79], [-1.2, 5.65, 38.79], [-1.22, 5.65, 35.47], [0.18, 6.04, 35.48], [0.21, 6.02, 32.12], [-1.19, 5.64, 32.17], [-3.07, 3.91, 48.66], [-1.67, 4.3, 48.66], [-1.61, 4.3, 45.35], [-3.01, 3.91, 45.35], [-3.03, 3.91, 42.03], [-1.63, 4.29, 42.03], [-1.62, 4.29, 38.79], [-3.02, 3.91, 38.79], [-3.04, 3.91, 35.47], [-1.64, 4.3, 35.48], [-1.61, 4.28, 32.16], [-3.01, 3.9, 32.15]], "relaxed_positions_A": [[-1.52, 7.03, 7.34], [-4.56, 4.52, 7.35], [-3.04, 11.58, 7.61], [-1.52, 8.67, 8.21], [-3.04, 8.66, 9.28], [-3.04, 5.8, 9.5], [-4.56, 5.77, 10.52], [-3.04, 2.96, 11.22], [-1.52, 9.96, 11.36], [-1.52, 7.38, 11.43], [-3.04, 8.56, 13.25], [0.0, 5.95, 13.34], [-1.52, 7.16, 13.42], [-3.04, 10.15, 14.22], [-1.52, 10.11, 15.26], [-1.52, 7.29, 15.35], [-3.04, 7.25, 16.39], [-4.56, 4.43, 17.19], [-3.04, 11.45, 17.27], [-3.04, 8.84, 17.36], [-1.52, 10.01, 19.19], [-1.52, 7.41, 19.28], [-3.04, 8.62, 19.36], [-4.56, 5.8, 20.17], [-3.04, 11.56, 21.2], [-3.04, 8.75, 21.29], [-1.52, 8.71, 22.33], [0.0, 5.89, 23.13], [-1.52, 7.1, 23.21], [-4.56, 4.49, 23.3], [-3.04, 11.47, 25.12], [-3.04, 3.08, 25.2], [-1.52, 10.09, 25.31], [-3.04, 7.28, 26.04], [-1.52, 7.25, 27.05], [-4.56, 4.39, 27.26], [-3.04, 10.18, 28.31], [-1.52, 7.28, 28.95], [-3.04, 8.53, 29.17], [-3.04, 6.02, 29.19], [-4.56, 7.03, 7.34], [1.52, 4.52, 7.35], [-0.0, 5.78, 7.61], [-4.56, 8.67, 8.21], [-0.0, 2.85, 9.28], [-3.04, 11.61, 9.5], [1.52, 5.77, 10.52], [-3.04, 8.76, 11.22], [1.52, 4.15, 11.36], [-4.56, 7.38, 11.43], [0.0, 2.75, 13.25], [-3.04, 5.95, 13.34], [-4.56, 7.16, 13.42], [0.0, 4.34, 14.22], [1.52, 4.3, 15.26], [-4.56, 7.29, 15.35], [0.0, 1.44, 16.39], [1.52, 4.43, 17.19], [0.0, 5.64, 17.27], [0.0, 3.03, 17.36], [1.52, 4.21, 19.19], [-4.56, 7.41, 19.28], [0.0, 2.81, 19.36], [1.52, 5.8, 20.17], [0.0, 5.76, 21.2], [0.0, 2.94, 21.29], [-4.56, 8.71, 22.33], [-3.04, 5.89, 23.13], [-4.56, 7.1, 23.21], [1.52, 4.49, 23.3], [-0.0, 5.67, 25.12], [-3.04, 8.89, 25.2], [1.52, 4.28, 25.31], [-0.0, 1.47, 26.04], [-4.56, 7.25, 27.05], [1.52, 4.39, 27.26], [-0.0, 4.37, 28.32], [-4.56, 7.27, 28.94], [-0.0, 2.72, 29.18], [-0.0, 0.21, 29.19], [1.52, 7.03, 7.34], [-1.52, 4.52, 7.35], [-3.04, 5.78, 7.61], [-1.52, 2.87, 8.21], [-0.0, 8.66, 9.28], [-0.0, 5.8, 9.5], [-1.52, 5.77, 10.52], [-0.0, 2.96, 11.22], [-1.52, 4.15, 11.36], [-1.52, 1.57, 11.43], [0.0, 8.56, 13.25], [0.0, 0.14, 13.34], [1.52, 7.16, 13.42], [-3.04, 4.34, 14.22], [-1.52, 4.3, 15.26], [-1.52, 1.48, 15.35], [0.0, 7.25, 16.39], [-1.52, 4.43, 17.19], [-3.04, 5.64, 17.27], [-3.04, 3.03, 17.36], [-1.52, 4.21, 19.19], [-1.52, 1.6, 19.28], [0.0, 8.62, 19.36], [-1.52, 5.8, 20.17], [-3.04, 5.76, 21.2], [-3.04, 2.94, 21.29], [-1.52, 2.9, 22.33], [0.0, 0.08, 23.13], [1.52, 7.1, 23.21], [-1.52, 4.49, 23.3], [-3.04, 5.67, 25.12], [-0.0, 3.09, 25.19], [-1.52, 4.28, 25.31], [-0.0, 7.28, 26.04], [1.52, 7.25, 27.05], [-1.52, 4.38, 27.26], [-3.04, 4.38, 28.32], [-1.53, 1.46, 28.95], [-0.0, 8.53, 29.17], [-0.0, 6.02, 29.2], [0.63, 7.4, 48.59], [-1.0, 1.98, 48.59], [-0.94, 1.97, 45.28], [0.7, 7.39, 45.28], [0.68, 7.39, 41.96], [-0.96, 1.97, 41.96], [-0.96, 1.97, 38.72], [0.68, 7.39, 38.72], [0.59, 7.39, 35.47], [-1.05, 1.97, 35.47], [-0.97, 1.95, 32.23], [0.67, 7.37, 32.15], [1.24, 5.07, 48.59], [2.64, 5.46, 48.59], [2.71, 5.46, 45.28], [1.31, 5.07, 45.28], [1.29, 5.07, 41.96], [2.69, 5.46, 41.96], [2.69, 5.46, 38.72], [1.29, 5.07, 38.72], [1.2, 5.07, 35.47], [2.6, 5.45, 35.47], [2.68, 5.43, 32.2], [1.27, 5.05, 32.19], [-0.58, 3.33, 48.59], [0.82, 3.72, 48.59], [0.89, 3.72, 45.28], [-0.51, 3.33, 45.28], [-0.54, 3.33, 41.96], [0.86, 3.71, 41.96], [0.87, 3.71, 38.72], [-0.53, 3.33, 38.72], [-0.62, 3.33, 35.47], [0.78, 3.71, 35.47], [0.85, 3.69, 32.21], [-0.55, 3.31, 32.25], [-2.41, 10.3, 48.59], [-4.04, 4.88, 48.59], [-3.98, 4.88, 45.28], [-2.34, 10.3, 45.28], [-2.36, 10.3, 41.96], [-4.0, 4.87, 41.96], [-4.0, 4.87, 38.72], [-2.36, 10.3, 38.72], [-2.45, 10.29, 35.47], [-4.09, 4.87, 35.47], [-4.01, 4.85, 32.21], [-2.37, 10.27, 32.17], [-4.23, 8.56, 48.59], [-2.83, 8.94, 48.59], [-2.76, 8.94, 45.28], [-4.16, 8.56, 45.28], [-4.18, 8.55, 41.96], [-2.78, 8.94, 41.96], [-2.78, 8.94, 38.72], [-4.18, 8.55, 38.72], [-4.27, 8.55, 35.47], [-2.87, 8.94, 35.46], [-2.8, 8.92, 32.13], [-4.2, 8.53, 32.2], [0.03, 1.01, 48.59], [-4.65, 7.2, 48.59], [-4.58, 7.2, 45.28], [0.1, 1.01, 45.28], [0.07, 1.0, 41.96], [-4.61, 7.2, 41.96], [-4.6, 7.2, 38.72], [0.08, 1.0, 38.72], [-0.02, 1.0, 35.47], [-4.7, 7.2, 35.47], [-4.62, 7.18, 32.26], [0.06, 0.98, 32.26], [-1.8, 7.98, 48.59], [-0.4, 8.36, 48.59], [-0.33, 8.36, 45.28], [-1.73, 7.98, 45.28], [-1.75, 7.97, 41.96], [-0.35, 8.36, 41.96], [-0.35, 8.36, 38.72], [-1.75, 7.97, 38.72], [-1.84, 7.97, 35.46], [-0.44, 8.36, 35.46], [-0.36, 8.34, 32.13], [-1.76, 7.95, 32.09], [-3.62, 6.24, 48.59], [-2.22, 6.62, 48.59], [-2.15, 6.62, 45.28], [-3.55, 6.23, 45.28], [-3.58, 6.23, 41.96], [-2.17, 6.62, 41.96], [-2.17, 6.62, 38.72], [-3.57, 6.23, 38.72], [-3.66, 6.23, 35.47], [-2.26, 6.61, 35.46], [-2.19, 6.59, 32.19], [-3.59, 6.21, 32.26], [-1.19, 5.65, 48.59], [0.21, 6.04, 48.59], [0.28, 6.04, 45.28], [-1.12, 5.65, 45.28], [-1.14, 5.65, 41.96], [0.26, 6.04, 41.96], [0.26, 6.04, 38.72], [-1.14, 5.65, 38.72], [-1.23, 5.65, 35.47], [0.17, 6.03, 35.47], [0.24, 6.01, 32.18], [-1.16, 5.63, 32.21], [-3.01, 3.91, 48.59], [-1.61, 4.3, 48.59], [-1.54, 4.3, 45.28], [-2.94, 3.91, 45.28], [-2.97, 3.91, 41.96], [-1.57, 4.29, 41.96], [-1.56, 4.29, 38.72], [-2.96, 3.91, 38.72], [-3.06, 3.91, 35.47], [-1.66, 4.29, 35.47], [-1.58, 4.27, 32.22], [-2.98, 3.89, 32.19]], "largest_force_eV_per_A": 0.043}, "run_times": ["structure search with the learned potential PET-MAD and D3 (240 atoms): 1,093 s on 16 vCPUs (AMD EPYC).", "r²SCAN+rVV10 potentials and edges of a bulk crystal in our DFT code, 2 runs (4 to 10 atoms): 3 to 6 s each on 16 vCPUs (AMD EPYC).", "HSE06 band edges of a bulk crystal in our DFT code, 2 runs (4 to 10 atoms): 4 to 10 s each on 16 vCPUs (AMD EPYC).", "r²SCAN+rVV10 relaxation of a slab in our DFT code, 3 runs (120 to 240 atoms): 45 to 1,118 s each on 16 vCPUs (AMD EPYC, Intel Xeon).", "r²SCAN+rVV10 single point of a slab in our DFT code, 3 runs (120 to 240 atoms): 38 to 321 s each on 16 vCPUs (AMD EPYC)."]}